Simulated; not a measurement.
{"reaction": "Rh(Me-amd)(CO)2 + BH3 → RhH(CO)2 + BH2N(C(CH3)(NCH3))(CH3)", "what": "Exchange of ligands in the gas: Me-amd on Rh changes places with H on the B of BH3.", "abbreviations": {"Me-amd": "N,N'-dimethylacetamidinate, C4H9N2"}, "about": "One reaction of two uncharged molecules in the gas. The first is a precursor for atomic layer or chemical vapour deposition, a fragment of one or the product of its earlier exchanges, and the other a co-reactant, etchant, by-product or radical that it may meet. Such reactions run where doses overlap, and are only analogues of those on a surface. The reaction was listed by rule, so the same pair may react faster in another way, and its molecules may never have been made. Each is taken as a monomer, though some, such as BH3 and many of Al's, dimerise. Formulas show which atoms are joined, and no multiple bonds.", "method": {"program": "PySCF 2.15.1, in Gaussian basis sets with density fitting. Elements beyond Kr have scalar-relativistic core potentials, and lighter ones no relativity.", "search": "The learned potential OrbMol-v2 searched each molecule's shapes, conformers and spins. It sought the path from random guesses with the bonds half made, and by drawing the free molecules together, and followed each saddle down on both sides. Isomers of one complex are taken to interconvert freely.", "structures": "The lowest few forms of each molecule and the lowest path's saddles were relaxed in ωB97X-D3(BJ), in def2-TZVP with def2-SVP on C and H. So were that path's intermediates, and the reactants' complex and the deepest one where the potential binds them by over 34 kJ/mol, in one whole spin. That functional also gave the harmonic vibrations (by finite differences), the dipoles, the Mayer bond orders and the Hirshfeld charges, whose free atoms are spherical, spin-restricted Hartree–Fock ones.", "energies": "Single points on those structures in def2-TZVPD, with no counterpoise correction. ωB97M-V is the main method, and each molecule has the spin that is lowest in it. Open shells are unrestricted, and so is a singlet saddle, pair's complex or molecule with a partly filled d shell, where ωB97X-D3(BJ) finds that lower. Those states were tested for stability only in that functional, from which the others start. The d⁰ molecules of Cr, Ru and Os were tested too, unless a doubt says otherwise, but are taken as open shells only where all four functionals prefer that by 8 kJ/mol or more, since exact exchange favours it. Other singlet molecules are restricted and untested. r²SCAN has no exact exchange, and usually puts barriers too low. Spin–orbit coupling is left out, but for the levels of free O, OH and halogen atoms, which are from separate first-order PBE0 runs in our DFT code.", "thermal_terms": "Ideal gases at 1 bar, of rigid rotors with unscaled harmonic vibrations, each in one conformer. The entropy of modes under about 100 cm⁻¹ is damped by Grimme's formula. All the methods share these terms.", "rates": "Transition-state theory from the free reactants over each saddle, with Eckart's tunnelling. That is in series with their meeting, as hard spheres 5 Å across, and with the products' parting, by detailed balance with such a meeting (or for a single product, with its falling apart at kT/h). They're forward rates, in the limit of high pressure, with any complex in a steady state. An error of 10 kJ/mol changes one eightfold at 300 °C. The shared entropies' error can be tenfold too, and isn't in the spread."}, "known_errors": ["Against measurements on small molecules, ωB97M-V missed three of our five marks. Its reaction enthalpies are off by 7 kJ/mol on average (8%) in 27 cases with no transition metal, which passed, and by 20 (24%) in 14 with one, which missed. Its 16 rates of abstraction are off threefold on average, which passed. Its 12 other rates are off twentyfold, and their changes between like cases by 106%, which missed. The worst are its only two of transition metals: Ti(NMe2)4 with NH3 is ten million times too slow, for no known reason, and Fe(CO)4 with H2, which changes spin, 20,000 times too fast. Its 20 activation energies are off by 7 kJ/mol (42%), which missed. In that order CCSD(T), which lacks that Ti case, is off by 6%, 16%, elevenfold, eightfold and 21%. Four more cases have no calculated rate. Nearly all the rates are of silanes and germanes, and none is of Mo, W, Ru, Rh or Ir, nor of an exchange between centres, a silylation, an addition to an oxo or a transfer of O.", "In 47 random cases with a rate, most of them small, a separate search from other random starts gave one over ten times higher in 1 (2%), by 300,000 times, and over ten times lower in 2.", "DFT refines only the potential's lowest saddle for a stage, unless that fails. "], "molecules": {"Rh(Me-amd)(CO)2": {"spin": "singlet", "reacting_bonds": ["Rh–N 2.07 Å, order 0.47; summed over that group's 2 donor atoms, 0.93"], "charges_e": ["Rh +0.22"], "dipole_D": 3.68, "symmetry_number": 1}, "BH3": {"spin": "singlet", "reacting_bonds": ["B–H 1.20 Å, order 0.98"], "charges_e": ["B +0.18"], "dipole_D": 0.0, "symmetry_number": 6}, "RhH(CO)2": {"spin": "singlet", "reacting_bonds": ["Rh–H 1.52 Å, order 0.92"], "charges_e": ["Rh +0.08"], "dipole_D": 1.56, "symmetry_number": 1}, "BH2N(C(CH3)(NCH3))(CH3)": {"spin": "singlet", "reacting_bonds": ["B–N 1.60 Å, order 0.81; summed over that group's 2 donor atoms, 1.62"], "charges_e": ["B +0.03"], "dipole_D": 4.23, "symmetry_number": 2}}, "reaction_enthalpy_at_298_K_kJ_mol": {"ωB97M-V": -16.0, "PW6B95-D3(BJ)": -27.1, "PBE0-D3(BJ)": -25.1, "r²SCAN-D4": -1.5, "range": "25.6 kJ/mol, 147% of their mean size", "signs": "too near zero to tell"}, "of_which_zero_point_kJ_mol": 4.7, "reaction_entropy_at_298_K_J_mol_K": 41.8, "ωB97M-V_reaction_free_energy_at_1_bar_kJ_mol": {"100 °C": -31.9, "200 °C": -36.5, "300 °C": -41.0, "400 °C": -45.6}, "paths": [{"whole_spin": "singlet", "tries": 64, "path": "The lowest found. A lower one may exist.", "stages": [{"no_barrier": "On the potential the free reactants can fall together into an intermediate with both the old and the new bonds with no barrier. ωB97X-D3(BJ) single points at 21 places on that approach, from +3 to -240 kJ/mol over those molecules in their lowest spins, show none over 4 kJ/mol, though one between two of them wouldn't show, and that functional and basis tend to bind more than ωB97M-V does."}, {"saddle_between": "an intermediate with both the old and the new bonds and the products' complex, by descents on the potential, whose saddle is like this one", "imaginary_mode_cm-1": "123i", "enthalpy_over_the_free_reactants_at_298_K_kJ_mol": {"ωB97M-V": -122.2, "PW6B95-D3(BJ)": -114.9, "PBE0-D3(BJ)": -121.5, "r²SCAN-D4": -114.4, "range": "7.8 kJ/mol, 7% of their mean size", "signs": "agree"}, "of_which_zero_point_kJ_mol": 11.5, "entropy_at_298_K_J_mol_K": -152.1, "parting": ["Rh–N 2.14 Å, order 0.30", "B–H 2.10 Å, order 0.11"], "forming": ["Rh–H 1.63 Å, order 0.74", "B–N 1.42 Å, order 1.23; summed over that group's 2 donor atoms, 1.25"], "charge_on_the_first_reactants_atoms_e": 0.15, "structure_Å": "Rh 0.00 0.00 0.00; C 1.77 -0.16 2.55; H 2.47 -0.36 1.73; H 2.28 0.44 3.31; H 1.47 -1.12 2.99; N 0.60 0.52 1.99; C -0.09 1.33 2.69; C 0.14 1.66 4.14; H 0.62 0.84 4.70; H -0.81 1.91 4.62; H 0.78 2.56 4.20; N -1.14 2.02 2.05; C -2.47 1.44 2.24; H -2.53 0.44 1.77; H -2.72 1.35 3.31; H -3.21 2.10 1.76; C -0.48 -0.17 -1.77; O -0.77 -0.24 -2.87; C -0.05 -1.88 0.40; O -0.11 -3.01 0.59; B -0.80 2.90 0.99; H -1.68 3.37 0.33; H 0.32 3.33 0.97; H -0.01 1.57 -0.43"}], "lowest_complexes_found": [{"what": "an intermediate with both the old and the new bonds", "enthalpy_over_the_free_reactants_at_298_K_kJ_mol": {"ωB97M-V": -221.7, "PW6B95-D3(BJ)": -226.2, "PBE0-D3(BJ)": -239.9, "r²SCAN-D4": -233.5, "range": "18.2 kJ/mol, 8% of their mean size", "signs": "agree"}, "entropy_at_298_K_J_mol_K": -175.4, "parting": ["Rh–N 2.06 Å, order 0.38", "B–H 1.29 Å, order 0.71"], "forming": ["Rh–H 1.88 Å, order 0.27", "B–N 1.52 Å, order 0.90; summed over that group's 2 donor atoms, 0.94"], "other_bonds_between_the_two": ["Rh–B 2.24 Å, order 0.22", "Rh–H 1.88 Å, order 0.27"], "charge_on_the_first_reactants_atoms_e": 0.26}, {"what": "the reactants' complex", "enthalpy_over_the_free_reactants_at_298_K_kJ_mol": {"ωB97M-V": -119.5, "PW6B95-D3(BJ)": -115.3, "PBE0-D3(BJ)": -122.1, "r²SCAN-D4": -115.6, "range": "6.8 kJ/mol, 6% of their mean size", "signs": "agree"}, "entropy_at_298_K_J_mol_K": -157.7, "parting": ["Rh–N 2.08 Å, order 0.37; summed over that group's 2 donor atoms, 0.70", "B–H 1.22 Å, order 0.93"], "forming": ["Rh–H 2.94 Å, order 0.00", "B–N 1.64 Å, order 0.67"], "charge_on_the_first_reactants_atoms_e": 0.43}]}], "rates": {"°C": [100, 200, 300, 400], "log10_rate_constant_cm3_per_molecule_and_s": {"ωB97M-V": [-9.2, -9.2, -9.1, -9.1], "PW6B95-D3(BJ)": [-9.2, -9.2, -9.1, -9.1], "PBE0-D3(BJ)": [-9.2, -9.2, -9.1, -9.1], "r²SCAN-D4": [-9.2, -9.2, -9.1, -9.1], "range": [0.0, 0.0, 0.0, 0.0]}, "ωB97M-V_log10_chance_per_collision": [0.0, 0.0, 0.0, 0.0], "ωB97M-V_limited_at_300_°C_by": "the reactants' meeting, so this is only a ceiling, and the need to line up can make the real rate far lower", "ωB97M-V_tunnelling_factor_at_the_highest_saddle": [1.0, 1.0, 1.0, 1.0]}, "doubts": ["Some of these results are doubtful; see the notes after them."], "notes_on_the_results": {"doubts": ["Its highest saddle lies below the free reactants in electronic energy, where transition-state theory overstates the rate.", "At 100 °C and 1 bar a complex's free energy in ωB97M-V is 124 kJ/mol under both the free reactants' and the products'. So once collisions have cooled it the pair can be held there, and the products may come far more slowly than this rate, which counts only free reactants."]}, "run_times": ["search over shapes, conformers and spins, with the learned potential OrbMol-v2, 4 runs (4 to 20 atoms): 12 to 113 s each on 4 vCPUs (AMD EPYC).", "ωB97X-D3(BJ) relaxations and vibrations, and single points in four functionals, in PySCF, 2 runs (6 to 20 atoms): 927 to 1,319 s each on 16 vCPUs (AMD EPYC).", "ωB97X-D3(BJ) relaxations and vibrations, and single points in four functionals, in PySCF (4 atoms): 14 s on 4 vCPUs (AMD EPYC).", "ωB97X-D3(BJ) relaxations and vibrations, and single points in four functionals, in PySCF (18 atoms): 461 s on 8 vCPUs (AMD EPYC).", "search for a reaction's path, with the learned potential OrbMol-v2 (24 atoms): 886 s on 16 vCPUs (AMD EPYC).", "ωB97X-D3(BJ) single points along a path, in PySCF (24 atoms): 1,458 s on 16 vCPUs (AMD EPYC).", "ωB97X-D3(BJ) saddle search and vibrations, and single points in four functionals, in PySCF (24 atoms): 2,150 s on 16 vCPUs (AMD EPYC).", "ωB97X-D3(BJ) relaxation of a complex, its vibrations, and single points in four functionals, in PySCF, 2 runs (24 atoms): 2,426 to 2,690 s each on 16 vCPUs (AMD EPYC)."]}